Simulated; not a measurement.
{"series": "One layer of GaSe on one polar layer", "what_changes": "the polar layer, and with it that layer's strain", "about": "These values are gathered from the members' own records, and the series may have further members that aren't given here. A pair of members is compared in the methods that have both. The methods disagree on it if two put it in opposite orders, each by more than any stated margin, and it's otherwise too close to tell if one is within that margin. Signs are counted likewise. A percentage is null where the mean size is within the margin. Agreement between methods doesn't show that they're right.", "quantities": [{"quantity": "the change in energy as the polar layer's dipole turns towards the semiconductor, in meV/Å²", "methods_and_checks": ["Plane-wave PAW DFT in VASP, for free-standing layers with static nuclei, each in its method's own structure. Any values in HSE06 or the RPA are instead single points on the r²SCAN+rVV10 structures. Each layer's type of structure is assumed, and it may never have been made in that form. These junctions weren't checked against measurements."], "members": [{"member": "CuBiP₂Se₆, strained by −0.93%", "note": "Its own record lists a doubt.", "r²SCAN+rVV10": -0.4, "rev-vdW-DF2": -0.35, "optB86b-vdW": -0.4, "HSE06-D3(BJ)": -1.54}, {"member": "α-In₂Se₃-type Al₂Se₃, strained by +0.08%", "r²SCAN+rVV10": 0.51, "rev-vdW-DF2": 0.69, "optB86b-vdW": 0.59, "HSE06-D3(BJ)": 1.05}, {"member": "α-In₂Se₃-type Ga₂Se₃, strained by −0.67%", "r²SCAN+rVV10": 0.79, "rev-vdW-DF2": 1.07, "optB86b-vdW": 0.95, "HSE06-D3(BJ)": 1.11}, {"member": "α-In₂Se₃-type In₂Te₃, strained by +0.16%", "r²SCAN+rVV10": 0.51, "rev-vdW-DF2": 0.68, "optB86b-vdW": 0.61, "HSE06-D3(BJ)": 0.78}], "agreement": {"margin": 0.05, "all methods": {"on_each_member's_sign": {"agree": 4, "disagree": 0}, "on_each_pair's_order": {"agree": 5, "disagree": 0, "too_close_to_tell": 1}}, "rev-vdW-DF2 against r²SCAN+rVV10": {"on_each_member's_sign": {"agree": 4, "disagree": 0}, "on_each_pair's_order": {"agree": 5, "disagree": 0, "too_close_to_tell": 1}, "mean_difference": 0.17, "mean_absolute_difference_as_percent_of_the_mean_size": 30.8, "mean_absolute_difference_in_changes_between_members_as_percent_of_their_mean_size": 19.6}, "optB86b-vdW against r²SCAN+rVV10": {"on_each_member's_sign": {"agree": 4, "disagree": 0}, "on_each_pair's_order": {"agree": 5, "disagree": 0, "too_close_to_tell": 1}, "mean_difference": 0.085, "mean_absolute_difference_as_percent_of_the_mean_size": 15.4, "mean_absolute_difference_in_changes_between_members_as_percent_of_their_mean_size": 14.0}, "HSE06-D3(BJ) against r²SCAN+rVV10": {"on_each_member's_sign": {"agree": 4, "disagree": 0}, "on_each_pair's_order": {"agree": 5, "disagree": 0, "too_close_to_tell": 1}, "mean_difference": -0.0025, "mean_absolute_difference_as_percent_of_the_mean_size": 102.7, "mean_absolute_difference_in_changes_between_members_as_percent_of_their_mean_size": 142.6}}}, {"quantity": "the change in the potential's step as the polar layer's dipole turns towards the semiconductor, in V", "methods_and_checks": ["Plane-wave PAW DFT in VASP, for free-standing layers with static nuclei, each in its method's own structure. Any values in HSE06 or the RPA are instead single points on the r²SCAN+rVV10 structures. Each layer's type of structure is assumed, and it may never have been made in that form. These junctions weren't checked against measurements."], "members": [{"member": "CuBiP₂Se₆, strained by −0.93%", "note": "Its own record lists a doubt.", "r²SCAN+rVV10": 0.565, "rev-vdW-DF2": 0.578, "optB86b-vdW": 0.584, "HSE06-D3(BJ)": 0.562}, {"member": "α-In₂Se₃-type Al₂Se₃, strained by +0.08%", "r²SCAN+rVV10": 3.831, "rev-vdW-DF2": 3.367, "optB86b-vdW": 3.407, "HSE06-D3(BJ)": 3.868}, {"member": "α-In₂Se₃-type Ga₂Se₃, strained by −0.67%", "r²SCAN+rVV10": 2.522, "rev-vdW-DF2": 2.106, "optB86b-vdW": 2.144, "HSE06-D3(BJ)": 2.643}, {"member": "α-In₂Se₃-type In₂Te₃, strained by +0.16%", "r²SCAN+rVV10": 1.935, "rev-vdW-DF2": 1.562, "optB86b-vdW": 1.587, "HSE06-D3(BJ)": 1.995}], "agreement": {"margin": 0.01, "all methods": {"on_each_member's_sign": {"agree": 4, "disagree": 0}, "on_each_pair's_order": {"agree": 6, "disagree": 0}}, "rev-vdW-DF2 against r²SCAN+rVV10": {"on_each_member's_sign": {"agree": 4, "disagree": 0}, "on_each_pair's_order": {"agree": 6, "disagree": 0}, "mean_difference": -0.31, "mean_absolute_difference_as_percent_of_the_mean_size": 14.3, "mean_absolute_difference_in_changes_between_members_as_percent_of_their_mean_size": 14.2}, "optB86b-vdW against r²SCAN+rVV10": {"on_each_member's_sign": {"agree": 4, "disagree": 0}, "on_each_pair's_order": {"agree": 6, "disagree": 0}, "mean_difference": -0.283, "mean_absolute_difference_as_percent_of_the_mean_size": 13.2, "mean_absolute_difference_in_changes_between_members_as_percent_of_their_mean_size": 13.1}, "HSE06-D3(BJ) against r²SCAN+rVV10": {"on_each_member's_sign": {"agree": 4, "disagree": 0}, "on_each_pair's_order": {"agree": 6, "disagree": 0}, "mean_difference": 0.0538, "mean_absolute_difference_as_percent_of_the_mean_size": 2.5, "mean_absolute_difference_in_changes_between_members_as_percent_of_their_mean_size": 3.8}}}, {"quantity": "the rise of the mean electrostatic potential at the semiconductor's atoms against the polar layer's as the polar layer's dipole turns towards the semiconductor, in V", "methods_and_checks": ["Plane-wave PAW DFT in VASP, for free-standing layers with static nuclei, each in its method's own structure. Any values in HSE06 or the RPA are instead single points on the r²SCAN+rVV10 structures. Each layer's type of structure is assumed, and it may never have been made in that form. These junctions weren't checked against measurements."], "members": [{"member": "CuBiP₂Se₆, strained by −0.93%", "note": "Its own record lists a doubt.", "r²SCAN+rVV10": 0.27, "rev-vdW-DF2": 0.274, "optB86b-vdW": 0.277, "HSE06": 0.267}, {"member": "α-In₂Se₃-type Al₂Se₃, strained by +0.08%", "r²SCAN+rVV10": 1.894, "rev-vdW-DF2": 1.648, "rev-vdW-DF2 with spin–orbit coupling": 1.642, "optB86b-vdW": 1.671, "HSE06": 1.919}, {"member": "α-In₂Se₃-type Ga₂Se₃, strained by −0.67%", "r²SCAN+rVV10": 1.229, "rev-vdW-DF2": 1.002, "rev-vdW-DF2 with spin–orbit coupling": 0.997, "optB86b-vdW": 1.024, "HSE06": 1.3}, {"member": "α-In₂Se₃-type In₂Te₃, strained by +0.16%", "r²SCAN+rVV10": 0.941, "rev-vdW-DF2": 0.742, "rev-vdW-DF2 with spin–orbit coupling": 0.715, "optB86b-vdW": 0.756, "HSE06": 0.978}], "agreement": {"margin": 0.01, "all methods": {"on_each_member's_sign": {"agree": 4, "disagree": 0}, "on_each_pair's_order": {"agree": 6, "disagree": 0}}, "rev-vdW-DF2 against r²SCAN+rVV10": {"on_each_member's_sign": {"agree": 4, "disagree": 0}, "on_each_pair's_order": {"agree": 6, "disagree": 0}, "mean_difference": -0.167, "mean_absolute_difference_as_percent_of_the_mean_size": 15.6, "mean_absolute_difference_in_changes_between_members_as_percent_of_their_mean_size": 15.1}, "optB86b-vdW against r²SCAN+rVV10": {"on_each_member's_sign": {"agree": 4, "disagree": 0}, "on_each_pair's_order": {"agree": 6, "disagree": 0}, "mean_difference": -0.151, "mean_absolute_difference_as_percent_of_the_mean_size": 14.3, "mean_absolute_difference_in_changes_between_members_as_percent_of_their_mean_size": 13.8}, "HSE06 against r²SCAN+rVV10": {"on_each_member's_sign": {"agree": 4, "disagree": 0}, "on_each_pair's_order": {"agree": 6, "disagree": 0}, "mean_difference": 0.0325, "mean_absolute_difference_as_percent_of_the_mean_size": 3.1, "mean_absolute_difference_in_changes_between_members_as_percent_of_their_mean_size": 4.5}, "rev-vdW-DF2 with spin–orbit coupling against r²SCAN+rVV10": {"on_each_member's_sign": {"agree": 3, "disagree": 0}, "on_each_pair's_order": {"agree": 3, "disagree": 0}, "mean_difference": -0.237, "mean_absolute_difference_as_percent_of_the_mean_size": 17.5, "mean_absolute_difference_in_changes_between_members_as_percent_of_their_mean_size": 2.7}}}, {"quantity": "the gap with the dipole towards the semiconductor, in eV", "methods_and_checks": ["Plane-wave PAW DFT in VASP, for free-standing layers with static nuclei, each in its method's own structure. Any values in HSE06 or the RPA are instead single points on the r²SCAN+rVV10 structures. Each layer's type of structure is assumed, and it may never have been made in that form. These junctions weren't checked against measurements."], "members": [{"member": "CuBiP₂Se₆, strained by −0.93%", "note": "Its own record lists a doubt.", "r²SCAN+rVV10": 1.69, "rev-vdW-DF2": 1.145, "optB86b-vdW": 1.187, "HSE06": 2.194}, {"member": "α-In₂Se₃-type Al₂Se₃, strained by +0.08%", "r²SCAN+rVV10": 1.453, "rev-vdW-DF2": 0.901, "rev-vdW-DF2 with spin–orbit coupling": 0.857, "optB86b-vdW": 0.945, "HSE06": 1.852}, {"member": "α-In₂Se₃-type Ga₂Se₃, strained by −0.67%", "r²SCAN+rVV10": 1.323, "rev-vdW-DF2": 0.722, "rev-vdW-DF2 with spin–orbit coupling": 0.719, "optB86b-vdW": 0.778, "HSE06": 1.712}, {"member": "α-In₂Se₃-type In₂Te₃, strained by +0.16%", "r²SCAN+rVV10": 0.947, "rev-vdW-DF2": 0.463, "optB86b-vdW": 0.512, "HSE06": 1.23}]}, {"quantity": "the gap with the dipole away from the semiconductor, in eV", "methods_and_checks": ["Plane-wave PAW DFT in VASP, for free-standing layers with static nuclei, each in its method's own structure. Any values in HSE06 or the RPA are instead single points on the r²SCAN+rVV10 structures. Each layer's type of structure is assumed, and it may never have been made in that form. These junctions weren't checked against measurements."], "members": [{"member": "CuBiP₂Se₆, strained by −0.93%", "note": "Its own record lists a doubt.", "r²SCAN+rVV10": 1.687, "rev-vdW-DF2": 1.087, "optB86b-vdW": 1.139, "HSE06": 2.159}, {"member": "α-In₂Se₃-type Al₂Se₃, strained by +0.08%", "r²SCAN+rVV10": 1.113, "rev-vdW-DF2": 0.908, "rev-vdW-DF2 with spin–orbit coupling": 0.888, "optB86b-vdW": 0.927, "HSE06": 1.482}, {"member": "α-In₂Se₃-type Ga₂Se₃, strained by −0.67%", "r²SCAN+rVV10": 1.124, "rev-vdW-DF2": 0.806, "rev-vdW-DF2 with spin–orbit coupling": 0.792, "optB86b-vdW": 0.861, "HSE06": 1.558}, {"member": "α-In₂Se₃-type In₂Te₃, strained by +0.16%", "r²SCAN+rVV10": 1.011, "rev-vdW-DF2": 0.644, "rev-vdW-DF2 with spin–orbit coupling": 0.545, "optB86b-vdW": 0.681, "HSE06": 1.329}], "agreement": {"margin": 0.02, "all methods": {"on_each_member's_sign": {"agree": 4, "disagree": 0}, "on_each_pair's_order": {"agree": 5, "disagree": 1}}, "rev-vdW-DF2 against r²SCAN+rVV10": {"on_each_member's_sign": {"agree": 4, "disagree": 0}, "on_each_pair's_order": {"agree": 5, "disagree": 0, "too_close_to_tell": 1}, "mean_difference": -0.372, "mean_absolute_difference_as_percent_of_the_mean_size": 30.2, "mean_absolute_difference_in_changes_between_members_as_percent_of_their_mean_size": 60.5}, "optB86b-vdW against r²SCAN+rVV10": {"on_each_member's_sign": {"agree": 4, "disagree": 0}, "on_each_pair's_order": {"agree": 5, "disagree": 0, "too_close_to_tell": 1}, "mean_difference": -0.332, "mean_absolute_difference_as_percent_of_the_mean_size": 26.9, "mean_absolute_difference_in_changes_between_members_as_percent_of_their_mean_size": 56.5}, "HSE06 against r²SCAN+rVV10": {"on_each_member's_sign": {"agree": 4, "disagree": 0}, "on_each_pair's_order": {"agree": 5, "disagree": 0, "too_close_to_tell": 1}, "mean_difference": 0.398, "mean_absolute_difference_as_percent_of_the_mean_size": 32.3, "mean_absolute_difference_in_changes_between_members_as_percent_of_their_mean_size": 25.8}, "rev-vdW-DF2 with spin–orbit coupling against r²SCAN+rVV10": {"on_each_member's_sign": {"agree": 3, "disagree": 0}, "on_each_pair's_order": {"agree": 2, "disagree": 0, "too_close_to_tell": 1}, "mean_difference": -0.341, "mean_absolute_difference_as_percent_of_the_mean_size": 31.5, "mean_absolute_difference_in_changes_between_members_as_percent_of_their_mean_size": 213.3}}}, {"quantity": "the rise of the semiconductor's conduction edge against the polar layer's as the polar layer's dipole turns towards the semiconductor, in eV", "methods_and_checks": ["Plane-wave PAW DFT in VASP, for free-standing layers with static nuclei, each in its method's own structure. Any values in HSE06 or the RPA are instead single points on the r²SCAN+rVV10 structures. Each layer's type of structure is assumed, and it may never have been made in that form. These junctions weren't checked against measurements."], "members": [{"member": "α-In₂Se₃-type Al₂Se₃, strained by +0.08%", "rev-vdW-DF2": -1.68, "rev-vdW-DF2 with spin–orbit coupling": -1.675, "optB86b-vdW": -1.701}, {"member": "α-In₂Se₃-type In₂Te₃, strained by +0.16%", "r²SCAN+rVV10": -0.93, "HSE06": -0.914}]}]}